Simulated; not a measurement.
{"material": "Im-3m Ta(100) on Ibam Ba₂ZnBi₂(010)", "family": "metals on semiconductors and insulators", "design": {"substrate": "Ba2ZnBi2", "film": "Ta", "fit": 1}, "method": "One abrupt interface between two stoichiometric slabs in vacuum, at 0 K, with the film strained to the substrate. Indices are on the axes of each space group's standard setting. Each crystal was relaxed beforehand in r²SCAN+rVV10 in VASP. The learned potential PET-MAD ranked its faces and endings, and with D3 chose the arrangement, and but for magnetic metals and some other magnets set the film's thinning and inner displacements and each slab's far face, which DFT holds as they are. r²SCAN+rVV10 in our DFT code (PAW, 480 eV, dipole correction) relaxed up to 6 Å on each side of the interface, and the same atoms of each slab alone, for up to three pairs of endings. The values are those of the pair with the highest work of separation less the cost of its two cuts, which is the potential's less what the bare slabs gain in DFT. Band edges are those of the unstrained bulk crystals in HSE06, plus any spin–orbit shift from r²SCAN in VASP, lined up by the atoms' potentials in each slab's middle, and followed to the interface along any field there.", "check_against_measurements": {"summary": "The barriers were compared with published measurements on 249 pairs, whatever face was measured and with a pair's two barriers related by its measured gap, and were 0.45 eV off for electrons and 0.53 for holes (root mean square), with the largest misses on wide gaps. Their differences between two substrates under one metal beat predicting none, though for electrons only narrowly without the gaps of over 5 eV, but those between two metals on one substrate didn't: they were 0.44 eV off against 0.38, though 70% of those measured at 0.2 eV or more had the right sign. The works were compared with those of 62 pairs, mostly from liquid drops on ceramics or glass and then raised by 28% (the median by which the solid metals' calculated surface energies exceed their liquids' measured surface tensions), and were 0.76 J/m² too high on average, most of all on nitrides, SiC and diamond, and their differences were worse than predicting none (1.04 against 0.54 J/m²). The dipole is unchecked. Where two metals' barriers were calculated to differ by 0.65 eV or more, the measured difference was typically a third of that, so a ranking of metals is the calculation's, and may not hold in real contacts. The 25 electron barriers that were calculated at 0.6 eV or less, with 1.5 eV or more for holes, were 0.5 eV too low on average. About a fifth of the library was added after this comparison: most of its magnets, ordered alloys and semimetals, every crystal of over 24 atoms, and those with Pr, Nd or a noble gas. Eleven electron barriers with those metals, seven of them Cr's, were then 0.77 eV off, or 0.43 without Cr on BN, which was 2.2 eV too low. Three more were stopped unfinished.", "properties": {"electron barrier": {"bar": "missed, with an error in a change of substrate of 0.63 eV, against a bar of 0.40 and 1.31 for predicting no change", "least_change_taken_as_resolved": "0.65 eV"}, "hole barrier": {"bar": "missed, with an error in a change of substrate of 0.80 eV, against a bar of 0.40 and 1.71 for predicting no change", "least_change_taken_as_resolved": "0.8 eV"}}, "failed": {"a barrier's change between two metals on one substrate": "an error of 0.44 eV, against a bar of 0.40 and 0.38 for predicting no change", "work of separation": "an error in a change of 1.04 J/m², against a bar of 0.45 and 0.54 for predicting no change"}}, "known_limit": "Against measurements of liquid metals on crystals with a gap, this method's works of separation did worse than predicting no change. They are those of ideal, clean faces, and can be many times the measured ones, above all on diamond, SiC and nitrides. Our DFT code often warns that a k-mesh, which is shifted off Γ, lacks the crystal's symmetry. For 107 bulk crystals with that warning, the HSE06 gaps were within 0.1 eV of VASP's. Its effect on the slabs is untested.", "warnings": ["Spin–orbit coupling may close or invert Ba₂ZnBi₂'s gap, which these edges don't allow for, so they may be out by a few tenths of an eV.", "Nothing tests how far the two crystals would react in time, or whether this interface could be grown. Other faces, endings or oxygen contents can give very different values."], "caution": "Some of these results are doubtful; see the notes after them.", "substrate": {"formula": "Ba2ZnBi2", "space_group": "Ibam", "lattice_lengths_A": [7.304, 14.387, 7.094], "face": "(010)", "cells_in_the_ending": 1, "outer_planes_before_relaxing": "Ba₂, Bi₂ at 0.3 Å, Zn₂ at 1.9 Å", "on_the_relaxed_bare_face": "each element's outermost atom lies at a depth of 0.0 Å for Ba, 0.2 Å for Bi and 1.9 Å for Zn", "hse06_gap_eV": 0.03, "r2scan_rvv10_gap_without_spin_orbit_coupling_eV": 0.37, "spin_orbit_coupling_included": true, "bare_ionisation_energy_eV": 2.59, "bare_electron_affinity_eV": 2.56}, "film": {"formula": "Ta", "space_group": "Im-3m", "lattice_lengths_A": [3.294, 3.294, 3.294], "face": "(100)", "cells_in_the_ending": 1, "outer_planes_before_relaxing": "Ta, Ta at 1.6 Å", "note": "The lattice lengths are the unstrained crystal's, and the bare levels the strained film's.", "bare_work_function_eV": 4.11}, "fit": "5 cells of Ta(100) on 1 of Ba₂ZnBi₂(010), with [012] along [001], in 51.8 Å² and 75 atoms; the film is strained by −0.8% and −3.7% in the plane and +3.3% along its normal", "values": {"electron_barrier_eV": 0.1, "hole_barrier_eV": -0.07, "work_of_separation_J_per_m2": 1.3, "shortest_distance_across_A": 2.95, "interface_dipole_eV": 1.45}, "standard_errors": {"electron_barrier_eV": 0.2, "hole_barrier_eV": 0.2, "interface_dipole_eV": 0.2}, "definitions": {"electron_barrier_eV": "The substrate's conduction edge less the Fermi level.", "hole_barrier_eV": "The Fermi level less the substrate's valence edge.", "work_of_separation_J_per_m2": "The energy to part the interface into two relaxed slabs, with the film still strained.", "shortest_distance_across_A": "The shortest distance between an atom of the substrate and one of the film.", "interface_dipole_eV": "How far joining raises the film's levels against the substrate's, from where a common vacuum level puts them.", "standard_errors": "Rough allowances for tied endings, a field in a slab, charge in r²SCAN's bands or a semimetal's gap on the k-mesh. They aren't statistical, and leave out the method's own error."}, "search": ["the learned potential PET-MAD, with D3's dispersion, relaxed 32 placings, and has a work of separation of 1.44 J/m² for this one", "Ba₂ZnBi₂ ends, before relaxing and in one cell of its face, in Ba₂, Bi₂ at 0.3 Å, Zn₂ at 1.9 Å"], "other_endings": [], "bonding": "shortest distance across 2.95 Å (Ta–Bi, the film's atom first); contacts within 1.17 times their covalent radii and 0.7 Å of both atoms' shortest: Ta–Bi 11.6 per nm² at 2.95–3.35 Å, Ta–Ba 9.6 per nm² at 3.25–3.84 Å", "structure": {"cell_A": [[7.094, 0.0, 0.0], [0.0, 7.304, 0.0], [0.0, 0.0, 51.2]], "symbols": "Ba Ba Bi Bi Zn Zn Bi Bi Ba Ba Ba Ba Bi Bi Zn Zn Bi Bi Ba Ba Ba Ba Bi Bi Zn Zn Bi Bi Ba Ba Ba Ba Bi Bi Zn Zn Bi Bi Ba Ba Ta Ta Ta Ta Ta Ta Ta Ta Ta Ta Ta Ta Ta Ta Ta Ta Ta Ta Ta Ta Ta Ta Ta Ta Ta Ta Ta Ta Ta Ta Ta Ta Ta Ta Ta", "substrate_atoms": 40, "positions_from_the_learned_potential_A": [[3.54, 5.75, 6.63], [0.0, 1.57, 6.63], [7.09, 5.17, 6.88], [3.55, 2.15, 6.88], [5.32, 3.66, 8.54], [1.77, 3.66, 8.54], [0.0, 2.12, 10.14], [3.55, 5.18, 10.14], [3.55, 1.51, 10.49], [0.0, 5.79, 10.49], [7.09, 2.14, 13.79], [3.55, 5.16, 13.79], [3.55, 1.53, 14.11], [0.0, 5.78, 14.11], [1.77, 0.0, 15.74], [5.32, 0.0, 15.74], [3.55, 5.78, 17.36], [7.09, 1.53, 17.36], [0.0, 5.16, 17.68], [3.55, 2.14, 17.68], [3.55, 5.79, 20.98], [7.09, 1.51, 20.98], [0.0, 5.18, 21.31], [3.55, 2.12, 21.31], [5.32, 3.65, 22.93], [1.77, 3.65, 22.93], [7.09, 2.12, 24.55], [3.55, 5.18, 24.55], [3.55, 1.51, 24.88], [0.0, 5.79, 24.88], [0.0, 2.09, 28.14], [3.54, 5.23, 28.16], [3.55, 1.56, 28.48], [7.08, 5.71, 28.57], [1.74, 0.01, 30.17], [5.4, 0.03, 30.21], [3.59, 6.09, 32.01], [0.09, 1.33, 32.3], [0.1, 4.94, 32.04], [3.58, 2.42, 31.81], [2.29, 0.49, 44.57], [1.59, 5.6, 43.06], [2.3, 0.49, 41.36], [1.59, 5.6, 39.64], [2.3, 0.44, 37.97], [1.51, 5.58, 36.11], [2.28, 0.34, 34.49], [3.71, 4.87, 44.57], [3.01, 2.68, 43.06], [3.72, 4.87, 41.36], [3.01, 2.68, 39.64], [3.71, 4.86, 37.92], [3.06, 2.61, 36.26], [3.68, 4.82, 34.63], [6.55, 6.33, 44.57], [5.84, 4.14, 43.06], [6.55, 6.33, 41.36], [5.85, 4.14, 39.64], [6.53, 6.33, 37.94], [5.93, 4.22, 36.15], [6.35, 6.7, 34.62], [0.88, 3.41, 44.57], [0.17, 1.22, 43.06], [0.88, 3.41, 41.36], [0.17, 1.22, 39.64], [0.91, 3.42, 37.93], [0.18, 1.22, 36.33], [1.1, 3.09, 34.64], [5.13, 1.95, 44.57], [4.42, 7.06, 43.06], [5.14, 1.95, 41.36], [4.43, 7.06, 39.64], [5.14, 2.0, 37.96], [4.36, 7.07, 36.28], [5.25, 2.07, 34.7]], "relaxed_positions_A": [[3.54, 5.75, 6.63], [0.0, 1.57, 6.63], [7.09, 5.17, 6.88], [3.55, 2.15, 6.88], [5.32, 3.66, 8.54], [1.77, 3.66, 8.54], [0.0, 2.12, 10.14], [3.55, 5.18, 10.14], [3.55, 1.51, 10.49], [0.0, 5.79, 10.49], [7.09, 2.14, 13.79], [3.55, 5.16, 13.79], [3.55, 1.53, 14.11], [0.0, 5.78, 14.11], [1.77, 0.0, 15.74], [5.32, 0.0, 15.74], [3.55, 5.78, 17.36], [7.09, 1.53, 17.36], [0.0, 5.16, 17.68], [3.55, 2.14, 17.68], [3.55, 5.79, 20.98], [7.09, 1.51, 20.98], [0.0, 5.18, 21.31], [3.55, 2.12, 21.31], [5.32, 3.65, 22.93], [1.77, 3.65, 22.93], [7.09, 2.12, 24.55], [3.55, 5.18, 24.55], [3.55, 1.51, 24.88], [0.0, 5.79, 24.88], [-0.03, 2.07, 28.18], [3.53, 5.21, 28.17], [3.51, 1.52, 28.43], [7.08, 5.7, 28.49], [1.73, -0.03, 30.15], [5.34, -0.03, 30.18], [3.52, 5.96, 31.93], [0.04, 1.35, 32.19], [0.01, 4.98, 31.98], [3.56, 2.29, 31.8], [2.33, 0.52, 44.63], [1.62, 5.63, 43.12], [2.33, 0.52, 41.41], [1.62, 5.63, 39.69], [2.34, 0.5, 37.98], [1.55, 5.56, 36.19], [2.2, 0.28, 34.52], [3.74, 4.9, 44.63], [3.04, 2.71, 43.12], [3.75, 4.9, 41.41], [3.04, 2.71, 39.69], [3.75, 4.9, 37.93], [3.1, 2.67, 36.26], [3.73, 4.9, 34.68], [6.58, 6.37, 44.63], [5.87, 4.17, 43.12], [6.59, 6.36, 41.41], [5.88, 4.17, 39.69], [6.57, 6.34, 37.95], [5.96, 4.26, 36.21], [6.43, 6.74, 34.63], [0.91, 3.44, 44.63], [0.2, 1.25, 43.12], [0.91, 3.44, 41.41], [0.2, 1.25, 39.69], [0.95, 3.46, 37.96], [0.24, 1.24, 36.37], [1.08, 3.07, 34.63], [5.16, 1.98, 44.63], [4.46, 7.09, 43.12], [5.17, 1.98, 41.41], [4.46, 7.09, 39.69], [5.17, 2.0, 37.97], [4.4, 7.12, 36.28], [5.36, 2.14, 34.74]], "largest_force_eV_per_A": 0.039}, "notes_on_the_results": {"warnings": ["The Fermi level has reached r²SCAN's own conduction band, whose carriers hold it back, so the barriers are less sure. The edges are read just behind the relaxed atoms.", "A negative barrier's size isn't reliable, since the edges were corrected after the charge had settled, and the k-mesh misses the band's extremum. It means that there is little or no barrier, and that the other is about the gap."]}, "run_times": ["structure search with the learned potential PET-MAD and D3 (75 atoms): 84 s on 16 vCPUs (AMD EPYC).", "r²SCAN+rVV10 potentials and edges of a bulk crystal in our DFT code (10 atoms): 13 s on 16 vCPUs (AMD EPYC).", "HSE06 band edges of a bulk crystal in our DFT code (10 atoms): 21 s on 16 vCPUs (AMD EPYC).", "r²SCAN+rVV10 relaxation of a slab in our DFT code, 3 runs (35 to 75 atoms): 47 to 251 s each on 16 vCPUs (Intel Xeon).", "r²SCAN+rVV10 single point of a slab in our DFT code (75 atoms): 262 s on 60 vCPUs (Intel Xeon).", "r²SCAN+rVV10 single point of a slab in our DFT code, 2 runs (35 to 40 atoms): 68 to 151 s each on 16 vCPUs (Intel Xeon)."]}